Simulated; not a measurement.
{"formula": "Rh3Zn2Ge", "space_group": "P-3m1", "property": "Bader charges", "method": {"name": "r²SCAN, with Bader's analysis of the density", "program": "our DFT code", "known_error": "In our tests on over 100 crystals, our DFT code's and VASP's mean charges of an element differed by 0.01 e in the median, and by about 0.3 e at most, in perchlorates, where our DFT code's match a calculation with all the electrons."}, "notes": ["Sites are numbered by element in the order of the structure's list, and are given only where an element's atoms differ by 0.05 e or more.", "A Bader charge is not an oxidation state: in a salt it's usually smaller, and in an alloy it also counts how the atoms share the space.", "Our own script averages the atoms' charges, and gives any maximum of the density on a bond between two like atoms of a non-metal or metalloid to those atoms.", "Electrons between the atoms, as in an electride, count as an atom's unless the density has a maximum there."], "values": {"mean_charges_e": {"Rh": -0.5, "Zn": 0.52, "Ge": 0.45}, "charges_of_unlike_sites_e": {"Rh1": -0.53, "Rh2": -0.48}, "mean_basin_volumes_Å3": {"Rh": 15.8, "Zn": 10.2, "Ge": 12.3}}, "structure": {"cell": {"a": 4.224, "c": 5.182}, "sites": [["Rh", "1a", 0, 0, 0], ["Rh", "2d", "1/3", "2/3", 0.3481], ["Zn", "2d", "1/3", "2/3", 0.8522], ["Ge", "1b", 0, 0, 0.5]], "relaxed_in": "r²SCAN", "starting_structure": "a guess, made by putting other elements into another crystal's structure, and relaxing or resizing it with learned potentials"}, "ground_state": {"method": "r²SCAN", "program": "our DFT code", "energy_above_hull_meV_per_atom": 0, "magnetic_order": "none"}, "run_times": {"this_property": ["Our DFT code, r²SCAN single point with Bader charges (6 atoms, 1,152 k-points): 18 s on 4 vCPUs (AMD EPYC)."]}}